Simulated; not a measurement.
{"series": "Wet etching by HF₂⁻, with 3 further water molecules: Si(OH)–OSiH₃, with OSiH₃ or NHSiH₃ on the centre", "what_changes": "the number of NHSiH₃ groups on the centre", "about": "These values are gathered from the members' own records, and the series may have further members that aren't given here. A pair of members is compared in the methods that have both. The methods disagree on it if two put it in opposite orders, each by more than any stated margin, and it's otherwise too close to tell if one is within that margin. Signs are counted likewise. A percentage is null where the mean size is within the margin. Agreement between methods doesn't show that they're right.", "quantities": [{"quantity": "the free-energy barrier at 25 °C, in kJ/mol, as the largest rise from the separate reactants, their complex or an intermediate", "methods_and_checks": ["Each cluster is a free molecule, whose name gives the bond that breaks after a dash, or as atoms 1 and 2 of its SMILES, and one step's rate isn't a film's etch rate. The functionals' values are def2-TZVPD single points by PySCF 2.15.1, in SMD water unless another continuum is named, on B3LYP-D4's structures, which a learned potential proposed, and with B3LYP-D4's vibrations. Any CCSD(T) is Psi4 1.11's DLPNO, with MP2's correction to the basis limit and ωB97M-V's solvation. The separate reactants are the cluster alone, and the etchant with its waters, each at 1 mol/L but for water, which is pure. Every method's barrier is along the path whose top is the lowest found by ωB97M-V, though it may start from a minimum beside that path, and every method's highest free energy is on that same path, which needn't be the lowest by the other methods. These calculations missed their check against measurements. ωB97M-V's barriers are 13 kJ/mol (17%) off on average for molecules in water, and order 49 of 53 clearly different pairs rightly, but its differences are about as far off as the measured ones are large. Against films' etch rates it's 27 kJ/mol (30%) off for Si, Ge and their compounds, and 44 (54%) too low for metals' oxides. It orders only 24 of 35 clear pairs of films rightly, and wrongly makes nitride faster than silica in dilute HF, and Ge slower than Si in H₂O₂."], "members": [{"member": "Si(OSiH₃)₂(OH)–OSiH₃", "note": "Associative.", "ωB97M-V": 54.3, "PBE0-D3(BJ)": 59.5, "r²SCAN-D4": 46.8, "LC-ωPBE-D3(BJ)": 64.9, "CCSD(T)": 70.7, "ωB97M-V in C-PCM": 52.4}, {"member": "Si(NHSiH₃)(OSiH₃)(OH)–OSiH₃", "note": "Associative. Its record lists a doubt.", "ωB97M-V": 51.3, "PBE0-D3(BJ)": 56.5, "r²SCAN-D4": 45.0, "LC-ωPBE-D3(BJ)": 60.2, "ωB97M-V in C-PCM": 53.9}, {"member": "Si(NHSiH₃)₂(OH)–OSiH₃", "note": "Associative.", "ωB97M-V": 55.3, "PBE0-D3(BJ)": 59.9, "r²SCAN-D4": 47.0, "LC-ωPBE-D3(BJ)": 66.3, "ωB97M-V in C-PCM": 56.2}], "agreement": {"margin": 4.0, "all methods": {"on_each_member's_sign": {"agree": 3, "disagree": 0}, "on_each_pair's_order": {"agree": 0, "disagree": 0, "too_close_to_tell": 3}}, "PBE0-D3(BJ) against ωB97M-V": {"on_each_member's_sign": {"agree": 3, "disagree": 0}, "on_each_pair's_order": {"agree": 0, "disagree": 0, "too_close_to_tell": 3}, "mean_difference": 5.0, "mean_absolute_difference_as_percent_of_the_mean_size": 9.3, "mean_absolute_difference_in_changes_between_members_as_percent_of_their_mean_size": null}, "r²SCAN-D4 against ωB97M-V": {"on_each_member's_sign": {"agree": 3, "disagree": 0}, "on_each_pair's_order": {"agree": 0, "disagree": 0, "too_close_to_tell": 3}, "mean_difference": -7.37, "mean_absolute_difference_as_percent_of_the_mean_size": 13.7, "mean_absolute_difference_in_changes_between_members_as_percent_of_their_mean_size": null}, "LC-ωPBE-D3(BJ) against ωB97M-V": {"on_each_member's_sign": {"agree": 3, "disagree": 0}, "on_each_pair's_order": {"agree": 0, "disagree": 0, "too_close_to_tell": 3}, "mean_difference": 10.2, "mean_absolute_difference_as_percent_of_the_mean_size": 19.0, "mean_absolute_difference_in_changes_between_members_as_percent_of_their_mean_size": null}, "ωB97M-V in C-PCM against ωB97M-V": {"on_each_member's_sign": {"agree": 3, "disagree": 0}, "on_each_pair's_order": {"agree": 0, "disagree": 0, "too_close_to_tell": 3}, "mean_difference": 0.533, "mean_absolute_difference_as_percent_of_the_mean_size": 3.4, "mean_absolute_difference_in_changes_between_members_as_percent_of_their_mean_size": null}}}, {"quantity": "the path's highest free energy above the separate reactants at 25 °C, in kJ/mol", "methods_and_checks": ["Each cluster is a free molecule, whose name gives the bond that breaks after a dash, or as atoms 1 and 2 of its SMILES, and one step's rate isn't a film's etch rate. The functionals' values are def2-TZVPD single points by PySCF 2.15.1, in SMD water unless another continuum is named, on B3LYP-D4's structures, which a learned potential proposed, and with B3LYP-D4's vibrations. Any CCSD(T) is Psi4 1.11's DLPNO, with MP2's correction to the basis limit and ωB97M-V's solvation. The separate reactants are the cluster alone, and the etchant with its waters, each at 1 mol/L but for water, which is pure. Every method's barrier is along the path whose top is the lowest found by ωB97M-V, though it may start from a minimum beside that path, and every method's highest free energy is on that same path, which needn't be the lowest by the other methods. These calculations missed their check against measurements. ωB97M-V's barriers are 13 kJ/mol (17%) off on average for molecules in water, and order 49 of 53 clearly different pairs rightly, but its differences are about as far off as the measured ones are large. Against films' etch rates it's 27 kJ/mol (30%) off for Si, Ge and their compounds, and 44 (54%) too low for metals' oxides. It orders only 24 of 35 clear pairs of films rightly, and wrongly makes nitride faster than silica in dilute HF, and Ge slower than Si in H₂O₂."], "members": [{"member": "Si(OSiH₃)₂(OH)–OSiH₃", "ωB97M-V": 54.3, "PBE0-D3(BJ)": 59.5, "r²SCAN-D4": 46.8, "LC-ωPBE-D3(BJ)": 64.9, "CCSD(T)": 70.7, "ωB97M-V in C-PCM": 52.4}, {"member": "Si(NHSiH₃)(OSiH₃)(OH)–OSiH₃", "ωB97M-V": 51.3, "PBE0-D3(BJ)": 56.5, "r²SCAN-D4": 45.0, "LC-ωPBE-D3(BJ)": 60.2, "ωB97M-V in C-PCM": 53.9}, {"member": "Si(NHSiH₃)₂(OH)–OSiH₃", "ωB97M-V": 55.3, "PBE0-D3(BJ)": 59.9, "r²SCAN-D4": 47.0, "LC-ωPBE-D3(BJ)": 66.3, "ωB97M-V in C-PCM": 56.2}], "agreement": {"margin": 4.0, "all methods": {"on_each_member's_sign": {"agree": 3, "disagree": 0}, "on_each_pair's_order": {"agree": 0, "disagree": 0, "too_close_to_tell": 3}}, "PBE0-D3(BJ) against ωB97M-V": {"on_each_member's_sign": {"agree": 3, "disagree": 0}, "on_each_pair's_order": {"agree": 0, "disagree": 0, "too_close_to_tell": 3}, "mean_difference": 5.0, "mean_absolute_difference_as_percent_of_the_mean_size": 9.3, "mean_absolute_difference_in_changes_between_members_as_percent_of_their_mean_size": null}, "r²SCAN-D4 against ωB97M-V": {"on_each_member's_sign": {"agree": 3, "disagree": 0}, "on_each_pair's_order": {"agree": 0, "disagree": 0, "too_close_to_tell": 3}, "mean_difference": -7.37, "mean_absolute_difference_as_percent_of_the_mean_size": 13.7, "mean_absolute_difference_in_changes_between_members_as_percent_of_their_mean_size": null}, "LC-ωPBE-D3(BJ) against ωB97M-V": {"on_each_member's_sign": {"agree": 3, "disagree": 0}, "on_each_pair's_order": {"agree": 0, "disagree": 0, "too_close_to_tell": 3}, "mean_difference": 10.2, "mean_absolute_difference_as_percent_of_the_mean_size": 19.0, "mean_absolute_difference_in_changes_between_members_as_percent_of_their_mean_size": null}, "ωB97M-V in C-PCM against ωB97M-V": {"on_each_member's_sign": {"agree": 3, "disagree": 0}, "on_each_pair's_order": {"agree": 0, "disagree": 0, "too_close_to_tell": 3}, "mean_difference": 0.533, "mean_absolute_difference_as_percent_of_the_mean_size": 3.4, "mean_absolute_difference_in_changes_between_members_as_percent_of_their_mean_size": null}}}]}